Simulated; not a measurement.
{"material": "P4₂/n Hf₃Ge(100) on Pbcn Rh₂O₃(100)", "family": "metals on semiconductors and insulators", "design": {"substrate": "Rh2O3", "film": "Hf3Ge", "fit": 1}, "method": "One abrupt interface between two stoichiometric slabs in vacuum, at 0 K, with the film strained to the substrate. Indices are on the axes of each space group's standard setting. Each crystal was relaxed beforehand in r²SCAN+rVV10 in VASP. The learned potential PET-MAD ranked its faces and endings, and with D3 chose the arrangement, and but for magnetic metals and some other magnets set the film's thinning and inner displacements and each slab's far face, which DFT holds as they are. r²SCAN+rVV10 in our DFT code (PAW, 480 eV, dipole correction) relaxed up to 6 Å on each side of the interface, and the same atoms of each slab alone, for up to three pairs of endings. The values are those of the pair with the highest work of separation less the cost of its two cuts, which is the potential's less what the bare slabs gain in DFT. Band edges are those of the unstrained bulk crystals in HSE06, plus any spin–orbit shift from r²SCAN in VASP, lined up by the atoms' potentials in each slab's middle, and followed to the interface along any field there.", "check_against_measurements": {"summary": "The barriers were compared with published measurements on 249 pairs, whatever face was measured and with a pair's two barriers related by its measured gap, and were 0.45 eV off for electrons and 0.53 for holes (root mean square), with the largest misses on wide gaps. Their differences between two substrates under one metal beat predicting none, though for electrons only narrowly without the gaps of over 5 eV, but those between two metals on one substrate didn't: they were 0.44 eV off against 0.38, though 70% of those measured at 0.2 eV or more had the right sign. The works were compared with those of 62 pairs, mostly from liquid drops on ceramics or glass and then raised by 28% (the median by which the solid metals' calculated surface energies exceed their liquids' measured surface tensions), and were 0.76 J/m² too high on average, most of all on nitrides, SiC and diamond, and their differences were worse than predicting none (1.04 against 0.54 J/m²). The dipole is unchecked. Where two metals' barriers were calculated to differ by 0.65 eV or more, the measured difference was typically a third of that, so a ranking of metals is the calculation's, and may not hold in real contacts. The 25 electron barriers that were calculated at 0.6 eV or less, with 1.5 eV or more for holes, were 0.5 eV too low on average. About a fifth of the library was added after this comparison: most of its magnets, ordered alloys and semimetals, every crystal of over 24 atoms, and those with Pr, Nd or a noble gas. Eleven electron barriers with those metals, seven of them Cr's, were then 0.77 eV off, or 0.43 without Cr on BN, which was 2.2 eV too low. Three more were stopped unfinished.", "properties": {"electron barrier": {"bar": "missed, with an error in a change of substrate of 0.63 eV, against a bar of 0.40 and 1.31 for predicting no change", "least_change_taken_as_resolved": "0.65 eV"}, "hole barrier": {"bar": "missed, with an error in a change of substrate of 0.80 eV, against a bar of 0.40 and 1.71 for predicting no change", "least_change_taken_as_resolved": "0.8 eV"}}, "failed": {"a barrier's change between two metals on one substrate": "an error of 0.44 eV, against a bar of 0.40 and 0.38 for predicting no change", "work of separation": "an error in a change of 1.04 J/m², against a bar of 0.45 and 0.54 for predicting no change"}}, "known_limit": "Against measurements of liquid metals on crystals with a gap, this method's works of separation did worse than predicting no change. They are those of ideal, clean faces, and can be many times the measured ones, above all on diamond, SiC and nitrides.", "warnings": ["Only those faces of Hf₃Ge that have small cells were tried, so it may have one of lower energy.", "Nothing tests how far the two crystals would react in time, or whether this interface could be grown. Other faces, endings or oxygen contents can give very different values."], "caution": "Some of these results are doubtful; see the notes after them.", "substrate": {"formula": "Rh2O3", "space_group": "Pbcn", "lattice_lengths_A": [7.244, 5.177, 5.38], "face": "(100)", "cells_in_the_ending": 1, "outer_planes_before_relaxing": "O₂, Rh₂ at 0.3 Å, O₂ at 1.1 Å, Rh₂ at 1.9 Å", "on_the_relaxed_bare_face": "each element's outermost atom lies at a depth of 0.0 Å for O and 0.3 Å for Rh", "hse06_gap_eV": 2.56, "r2scan_rvv10_gap_without_spin_orbit_coupling_eV": 0.99, "spin_orbit_coupling_included": true, "bare_ionisation_energy_eV": 6.06, "bare_electron_affinity_eV": 3.5}, "film": {"formula": "Hf3Ge", "space_group": "P4_2/n", "lattice_lengths_A": [10.888, 10.888, 5.394], "face": "(100)", "cells_in_the_ending": 1, "outer_planes_before_relaxing": "Hf₂, Hf at 0.6 Å, HfGe at 1.2 Å, Hf at 1.5 Å", "on_the_relaxed_bare_face": "each element's outermost atom lies at a depth of 0.0 Å for Hf and 1.0 Å for Ge", "note": "The lattice lengths are the unstrained crystal's, and the bare levels the strained film's.", "bare_work_function_eV": 3.58}, "fit": "1 cell of Hf₃Ge(100) on 2 of Rh₂O₃(100), with [001] along [010], in 55.7 Å² and 188 atoms; the film is strained by −1.2% and −4.0% in the plane and +2.1% along its normal", "values": {"electron_barrier_eV": 1.1, "hole_barrier_eV": 1.46, "work_of_separation_J_per_m2": 5.83, "shortest_distance_across_A": 1.95, "interface_dipole_eV": -1.02}, "standard_errors": {}, "definitions": {"electron_barrier_eV": "The substrate's conduction edge less the Fermi level.", "hole_barrier_eV": "The Fermi level less the substrate's valence edge.", "work_of_separation_J_per_m2": "The energy to part the interface into two relaxed slabs, with the film still strained.", "shortest_distance_across_A": "The shortest distance between an atom of the substrate and one of the film.", "interface_dipole_eV": "How far joining raises the film's levels against the substrate's, from where a common vacuum level puts them."}, "search": ["the learned potential PET-MAD, with D3's dispersion, relaxed 48 placings of 3 pairs of endings, and has a work of separation of 5.81 J/m² for this one", "Rh₂O₃ ends, before relaxing and in one cell of its face, in O₂, Rh₂ at 0.3 Å, O₂ at 1.1 Å, Rh₂ at 1.9 Å", "Hf₃Ge ends, before relaxing and in one cell of its face, in Hf₂, Hf at 0.6 Å, HfGe at 1.2 Å, Hf at 1.5 Å"], "other_endings": ["in the same DFT with Hf₃Ge ending in HfGe, Hf₂ at 0.7 Å, Hf at 1.2 Å, HfGe at 1.8 Å, which ranks 0.68 J/m² behind: electron barrier 1.05 eV, hole barrier 1.52 eV, dipole −0.83 eV and work of separation 5.12 J/m², with a bare work function of 3.72 eV for Hf₃Ge and Hf–O nearest across (its joined cell's furthest atom, of Rh, moved 1.28 Å; less sure, for a rearranged joined cell)"], "bonding": "shortest distance across 1.95 Å (Hf–O, the film's atom first); contacts within 1.17 times their covalent radii and 0.7 Å of both atoms' shortest: Hf–O 21.5 per nm² at 1.95–2.57 Å, Hf–Rh 9.0 per nm² at 2.48–2.82 Å, Ge–Rh 1.8 per nm² at 2.48 Å", "structure": {"cell_A": [[5.177, 0.0, 0.0], [0.0, 10.76, 0.0], [0.0, 0.0, 56.0]], "symbols": "O O Rh Rh O O Rh Rh O O O O Rh Rh O O Rh Rh O O O O Rh Rh O O Rh Rh O O O O Rh Rh O O Rh Rh O O O O Rh Rh O O Rh Rh O O O O Rh Rh O O Rh Rh O O O O Rh Rh O O Rh Rh O O O O Rh Rh O O Rh Rh O O O O Rh Rh O O Rh Rh O O O O Rh Rh O O Rh Rh O O O O Rh Rh O O Rh Rh O O O O Rh Rh O O Rh Rh O O O O Rh Rh O O Rh Rh O O O O Rh Rh O O Rh Rh O O Ge Hf Hf Ge Hf Hf Hf Hf Ge Hf Hf Ge Hf Hf Hf Hf Ge Hf Hf Ge Hf Hf Hf Hf Ge Hf Hf Ge Hf Hf Hf Hf Ge Hf Hf Ge Hf Hf Hf Hf Ge Hf Hf Ge Hf Hf Hf Hf", "substrate_atoms": 140, "positions_from_the_learned_potential_A": [[0.54, 2.04, 7.28], [4.63, 4.73, 7.27], [1.22, 0.2, 7.61], [3.96, 2.89, 7.61], [2.32, 4.04, 8.28], [2.85, 1.35, 8.28], [3.86, 5.21, 9.1], [1.31, 2.52, 9.1], [4.62, 3.27, 9.45], [0.55, 0.58, 9.45], [3.13, 0.61, 10.88], [2.04, 3.3, 10.88], [3.87, 2.52, 11.21], [1.3, 5.21, 11.21], [0.26, 1.34, 11.98], [4.92, 4.03, 11.98], [1.3, 2.85, 12.75], [3.88, 0.16, 12.75], [2.04, 4.77, 13.08], [3.14, 2.08, 13.08], [0.55, 2.08, 14.51], [4.63, 4.77, 14.51], [1.29, 0.16, 14.83], [3.88, 2.85, 14.83], [2.33, 4.04, 15.6], [2.85, 1.34, 15.6], [3.88, 5.22, 16.38], [1.29, 2.53, 16.38], [4.63, 3.3, 16.7], [0.55, 0.61, 16.7], [3.14, 0.61, 18.13], [2.04, 3.3, 18.13], [3.88, 2.53, 18.45], [1.3, 5.22, 18.45], [0.26, 1.34, 19.22], [4.92, 4.04, 19.22], [1.3, 2.85, 20.0], [3.88, 0.16, 20.0], [2.04, 4.77, 20.32], [3.14, 2.08, 20.32], [0.55, 2.08, 21.75], [4.63, 4.77, 21.75], [1.29, 0.16, 22.07], [3.88, 2.85, 22.07], [2.33, 4.04, 22.85], [2.85, 1.34, 22.85], [3.88, 5.22, 23.62], [1.29, 2.53, 23.62], [4.63, 3.3, 23.94], [0.55, 0.61, 23.94], [3.14, 0.61, 25.37], [2.04, 3.3, 25.37], [3.88, 2.53, 25.69], [1.3, 5.22, 25.69], [0.26, 1.35, 26.47], [4.93, 4.03, 26.47], [1.3, 2.86, 27.26], [3.88, 0.19, 27.26], [2.04, 4.76, 27.59], [3.16, 2.08, 27.64], [0.57, 2.16, 29.0], [4.66, 4.87, 28.95], [1.25, 0.2, 29.39], [3.95, 2.96, 29.37], [2.29, 4.19, 30.29], [2.9, 1.45, 30.42], [3.73, 5.28, 31.16], [1.42, 2.57, 31.19], [4.88, 3.71, 31.92], [0.55, 0.73, 31.2], [0.54, 7.42, 7.28], [4.63, 10.11, 7.27], [1.22, 5.58, 7.61], [3.96, 8.27, 7.61], [2.32, 9.42, 8.28], [2.85, 6.73, 8.28], [3.86, 10.59, 9.1], [1.31, 7.9, 9.1], [4.62, 8.65, 9.45], [0.55, 5.96, 9.45], [3.13, 5.99, 10.88], [2.04, 8.69, 10.88], [3.87, 7.9, 11.21], [1.3, 10.59, 11.21], [0.26, 6.72, 11.98], [4.92, 9.41, 11.98], [1.3, 8.23, 12.75], [3.88, 5.54, 12.75], [2.04, 10.15, 13.08], [3.14, 7.46, 13.08], [0.55, 7.46, 14.51], [4.63, 10.15, 14.51], [1.29, 5.54, 14.83], [3.88, 8.23, 14.83], [2.33, 9.42, 15.6], [2.85, 6.73, 15.6], [3.88, 10.6, 16.38], [1.29, 7.91, 16.38], [4.63, 8.68, 16.7], [0.55, 5.99, 16.7], [3.14, 5.99, 18.13], [2.04, 8.68, 18.13], [3.88, 7.91, 18.45], [1.3, 10.6, 18.45], [0.26, 6.73, 19.22], [4.92, 9.42, 19.22], [1.3, 8.23, 20.0], [3.88, 5.54, 20.0], [2.04, 10.15, 20.32], [3.14, 7.46, 20.32], [0.55, 7.46, 21.75], [4.63, 10.15, 21.75], [1.29, 5.54, 22.07], [3.88, 8.23, 22.07], [2.33, 9.42, 22.85], [2.85, 6.73, 22.85], [3.88, 10.6, 23.62], [1.29, 7.91, 23.62], [4.63, 8.68, 23.94], [0.55, 5.99, 23.94], [3.14, 5.99, 25.37], [2.04, 8.68, 25.37], [3.88, 7.91, 25.69], [1.3, 10.6, 25.69], [0.27, 6.74, 26.45], [4.9, 9.43, 26.46], [1.29, 8.26, 27.21], [3.88, 5.55, 27.24], [2.02, 10.18, 27.62], [3.11, 7.44, 27.52], [0.49, 7.58, 28.88], [4.58, 10.29, 29.0], [1.24, 5.78, 29.39], [3.91, 8.44, 29.29], [2.16, 9.26, 30.21], [2.96, 6.76, 30.1], [3.65, 0.22, 31.96], [0.76, 7.92, 31.01], [4.42, 9.23, 33.05], [4.82, 6.74, 32.23], [1.97, 3.58, 48.73], [4.56, 4.33, 48.47], [4.56, 7.47, 47.92], [1.92, 8.25, 47.9], [3.18, 1.64, 47.2], [0.68, 10.47, 46.9], [2.1, 5.68, 46.92], [0.69, 2.91, 46.22], [4.73, 5.53, 46.03], [3.32, 9.37, 45.82], [0.74, 7.92, 45.14], [4.44, 1.02, 44.91], [3.3, 3.63, 44.73], [1.88, 0.87, 44.22], [3.42, 6.81, 43.89], [0.8, 4.84, 43.61], [2.18, 9.13, 43.15], [4.73, 9.84, 42.98], [4.73, 2.07, 42.4], [2.18, 2.78, 42.23], [0.84, 7.08, 41.78], [3.45, 5.09, 41.52], [1.88, 0.27, 41.16], [3.33, 8.28, 40.7], [4.43, 0.14, 40.42], [0.75, 3.99, 40.26], [3.3, 2.54, 39.56], [4.79, 6.39, 39.41], [0.71, 9.01, 39.13], [2.16, 6.26, 38.66], [0.6, 1.44, 38.31], [3.18, 10.15, 38.1], [1.87, 3.79, 37.57], [4.5, 4.45, 37.46], [4.5, 7.4, 36.77], [1.88, 8.08, 36.61], [3.22, 1.73, 36.46], [0.53, 10.42, 36.12], [2.21, 5.58, 35.42], [0.82, 2.82, 35.09], [4.81, 5.35, 34.84], [3.24, 9.48, 34.73], [0.63, 7.91, 33.89], [4.26, 1.13, 34.17], [3.36, 3.38, 33.24], [1.31, 0.18, 32.93], [3.15, 8.14, 31.74], [1.16, 5.25, 32.13]], "relaxed_positions_A": [[0.54, 2.04, 7.28], [4.63, 4.73, 7.27], [1.22, 0.2, 7.61], [3.96, 2.89, 7.61], [2.32, 4.04, 8.28], [2.85, 1.35, 8.28], [3.86, 5.21, 9.1], [1.31, 2.52, 9.1], [4.62, 3.27, 9.45], [0.55, 0.58, 9.45], [3.13, 0.61, 10.88], [2.04, 3.3, 10.88], [3.87, 2.52, 11.21], [1.3, 5.21, 11.21], [0.26, 1.34, 11.98], [4.92, 4.03, 11.98], [1.3, 2.85, 12.75], [3.88, 0.16, 12.75], [2.04, 4.77, 13.08], [3.14, 2.08, 13.08], [0.55, 2.08, 14.51], [4.63, 4.77, 14.51], [1.29, 0.16, 14.83], [3.88, 2.85, 14.83], [2.33, 4.04, 15.6], [2.85, 1.34, 15.6], [3.88, 5.22, 16.38], [1.29, 2.53, 16.38], [4.63, 3.3, 16.7], [0.55, 0.61, 16.7], [3.14, 0.61, 18.13], [2.04, 3.3, 18.13], [3.88, 2.53, 18.45], [1.3, 5.22, 18.45], [0.26, 1.34, 19.22], [4.92, 4.04, 19.22], [1.3, 2.85, 20.0], [3.88, 0.16, 20.0], [2.04, 4.77, 20.32], [3.14, 2.08, 20.32], [0.55, 2.08, 21.75], [4.63, 4.77, 21.75], [1.29, 0.16, 22.07], [3.88, 2.85, 22.07], [2.33, 4.04, 22.85], [2.85, 1.34, 22.85], [3.88, 5.22, 23.62], [1.29, 2.53, 23.62], [4.63, 3.3, 23.94], [0.55, 0.61, 23.94], [3.14, 0.61, 25.37], [2.04, 3.3, 25.37], [3.88, 2.53, 25.69], [1.3, 5.22, 25.69], [0.27, 1.35, 26.47], [4.92, 4.03, 26.47], [1.31, 2.86, 27.26], [3.9, 0.18, 27.26], [2.04, 4.75, 27.58], [3.16, 2.08, 27.64], [0.6, 2.16, 28.99], [4.63, 4.86, 28.96], [1.27, 0.17, 29.37], [3.95, 2.92, 29.35], [2.3, 4.14, 30.19], [2.92, 1.39, 30.38], [3.69, 5.26, 31.1], [1.42, 2.56, 31.08], [4.86, 3.66, 31.83], [0.54, 0.75, 31.15], [0.54, 7.42, 7.28], [4.63, 10.11, 7.27], [1.22, 5.58, 7.61], [3.96, 8.27, 7.61], [2.32, 9.42, 8.28], [2.85, 6.73, 8.28], [3.86, 10.59, 9.1], [1.31, 7.9, 9.1], [4.62, 8.65, 9.45], [0.55, 5.96, 9.45], [3.13, 5.99, 10.88], [2.04, 8.69, 10.88], [3.87, 7.9, 11.21], [1.3, 10.59, 11.21], [0.26, 6.72, 11.98], [4.92, 9.41, 11.98], [1.3, 8.23, 12.75], [3.88, 5.54, 12.75], [2.04, 10.15, 13.08], [3.14, 7.46, 13.08], [0.55, 7.46, 14.51], [4.63, 10.15, 14.51], [1.29, 5.54, 14.83], [3.88, 8.23, 14.83], [2.33, 9.42, 15.6], [2.85, 6.73, 15.6], [3.88, 10.6, 16.38], [1.29, 7.91, 16.38], [4.63, 8.68, 16.7], [0.55, 5.99, 16.7], [3.14, 5.99, 18.13], [2.04, 8.68, 18.13], [3.88, 7.91, 18.45], [1.3, 10.6, 18.45], [0.26, 6.73, 19.22], [4.92, 9.42, 19.22], [1.3, 8.23, 20.0], [3.88, 5.54, 20.0], [2.04, 10.15, 20.32], [3.14, 7.46, 20.32], [0.55, 7.46, 21.75], [4.63, 10.15, 21.75], [1.29, 5.54, 22.07], [3.88, 8.23, 22.07], [2.33, 9.42, 22.85], [2.85, 6.73, 22.85], [3.88, 10.6, 23.62], [1.29, 7.91, 23.62], [4.63, 8.68, 23.94], [0.55, 5.99, 23.94], [3.14, 5.99, 25.37], [2.04, 8.68, 25.37], [3.88, 7.91, 25.69], [1.3, 10.6, 25.69], [0.26, 6.73, 26.45], [4.9, 9.43, 26.46], [1.29, 8.25, 27.21], [3.88, 5.54, 27.24], [2.04, 10.15, 27.6], [3.1, 7.44, 27.52], [0.49, 7.59, 28.89], [4.6, 10.28, 28.98], [1.23, 5.75, 29.36], [3.89, 8.41, 29.28], [2.16, 9.23, 30.19], [2.93, 6.75, 30.07], [3.7, 0.02, 31.87], [0.72, 7.85, 30.96], [4.26, 9.14, 33.05], [4.76, 6.71, 32.2], [1.9, 3.55, 48.65], [4.49, 4.3, 48.39], [4.49, 7.45, 47.85], [1.86, 8.22, 47.83], [3.12, 1.61, 47.13], [0.61, 10.44, 46.83], [2.03, 5.65, 46.85], [0.62, 2.89, 46.15], [4.66, 5.5, 45.96], [3.25, 9.35, 45.75], [0.67, 7.89, 45.07], [4.37, 0.99, 44.84], [3.23, 3.61, 44.65], [1.82, 0.84, 44.15], [3.36, 6.78, 43.81], [0.73, 4.81, 43.54], [2.11, 9.1, 43.08], [4.66, 9.82, 42.91], [4.66, 2.04, 42.33], [2.11, 2.76, 42.16], [0.77, 7.05, 41.7], [3.38, 5.06, 41.45], [1.81, 0.25, 41.09], [3.26, 8.26, 40.63], [4.36, 0.11, 40.35], [0.68, 3.96, 40.19], [3.23, 2.51, 39.49], [4.72, 6.36, 39.33], [0.64, 8.98, 39.06], [2.1, 6.23, 38.59], [0.53, 1.41, 38.24], [3.1, 10.13, 38.02], [1.8, 3.76, 37.49], [4.43, 4.42, 37.37], [4.42, 7.37, 36.71], [1.79, 8.04, 36.56], [3.19, 1.7, 36.34], [0.42, 10.36, 36.06], [2.12, 5.58, 35.3], [0.78, 2.8, 35.05], [4.72, 5.32, 34.77], [3.14, 9.5, 34.74], [0.54, 7.91, 33.82], [4.3, 1.08, 34.03], [3.36, 3.38, 33.19], [1.41, 0.29, 32.84], [3.05, 8.06, 31.75], [1.11, 5.2, 32.21]], "largest_force_eV_per_A": 0.033}, "notes_on_the_results": {"warnings": ["The joined cell has rearranged, moving an atom of O in Rh₂O₃ by 2.0 Å and an atom of Hf in Hf₃Ge by 1.6 Å, and another search could end elsewhere.", "The crystals have begun to react or mix, and the values include that. These atoms have lost at least half of their shortest bonds to their own crystal, and are bonded to the other: 1 O of Rh₂O₃ (from Rh to Hf)."]}, "run_times": ["structure search with the learned potential PET-MAD and D3 (188 atoms): 630 s on 16 vCPUs (AMD EPYC).", "r²SCAN+rVV10 potentials and edges of a bulk crystal in our DFT code (20 atoms): 10 s on 16 vCPUs (AMD EPYC).", "HSE06 band edges of a bulk crystal in our DFT code (20 atoms): 6 s on 60 vCPUs (AMD EPYC).", "r²SCAN+rVV10 relaxation of a slab in our DFT code, 5 runs (48 to 188 atoms): 105 to 2,519 s each on 16 vCPUs (AMD EPYC).", "r²SCAN+rVV10 single point of a slab in our DFT code, 2 runs (188 atoms): 451 to 540 s each on 60 vCPUs (AMD EPYC, Intel Xeon).", "r²SCAN+rVV10 single point of a slab in our DFT code, 3 runs (48 to 140 atoms): 89 to 340 s each on 16 vCPUs (AMD EPYC, Intel Xeon)."]}